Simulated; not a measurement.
{"formula": "Mg5Ge3", "space_group": "I4/mcm", "property": "orbital make-up of the electronic states", "method": {"name": "r²SCAN, with Löwdin's projections of the states", "program": "our DFT code", "known_error": "In our tests on 61 crystals, our DFT code and VASP agreed within 0.05 eV on a centre and 1 point on a share nine times in ten, but another choice of orbitals often changes a share by 10 to 60% of itself, and typically moves a centre by 0.1 eV, or by 0.3 for an early metal's d and 0.7 for a metal's p."}, "notes": ["Our DFT code projects the states on free atoms' orbitals, made orthogonal by Löwdin's method, and our own script averages over energy, so counts and shares are approximate.", "A shell's centre is the mean energy of the middle 80% of its filled states, over all its element's atoms, and its marks are the means around their 10% and 90% points. Its count includes its share of the bonds, so a formally empty shell has one too.", "Energies are from the Fermi level, and states are counted down to −17 eV. A shell may have gaps between its marks, so its centre is a mean and needn't be a level. Weight in a distant band can pull a mark far out, and the centre too.", "Densities of states are of both spins, and are converged to about 5%, except beside narrow peaks and in dips. Those at the Fermi level are averaged over about 0.1 eV, so beside a steep edge they take in its tail.", "The rest of the states lies in shells that aren't named, such as most elements' outer s, or in no orbital, as between the atoms. Most metals' empty p shells aren't projected on, so their neighbours' counts and shares take in part of that weight."], "values": {"filled_shells": {"Ge 4s": {"electrons_per_atom": 1.7, "centre_eV": -8.57, "lower_mark_eV": -10.9, "upper_mark_eV": -3.5}, "Ge 4p": {"electrons_per_atom": 4.1, "centre_eV": -2.83, "lower_mark_eV": -5.7, "upper_mark_eV": -0.7}}, "states_at_the_fermi_level_per_eV_per_atom": 0.33, "mean_states_per_eV_per_atom_in_ranges_from_the_fermi_level": {"−1.5 to 0 eV": 0.34, "−0.3 to 0 eV": 0.36, "0 to 0.3 eV": 0.26, "0 to 1.5 eV": 0.25}, "shares_at_the_fermi_level_percent": {"Ge 4p": 64, "Ge 4s": 3, "the rest": 33}, "states_at_the_fermi_level_per_eV_per_atom_of_its_element": {"Ge 4s": 0.024, "Ge 4p": 0.56}}, "structure": {"cell": {"a": 6.828, "c": 13.673}, "sites": [["Mg", "4c", 0, 0, 0], ["Mg", "16l", 0.1739, 0.6739, 0.148], ["Ge", "4a", 0, 0, 0.25], ["Ge", "8h", 0.3715, 0.8715, 0]], "relaxed_in": "r²SCAN", "starting_structure": "a guess, made by putting other elements into another crystal's structure, and relaxing or resizing it with learned potentials"}, "ground_state": {"method": "r²SCAN", "program": "our DFT code", "energy_above_hull_meV_per_atom": 147, "magnetic_order": "none"}, "notes_on_the_results": {"notes": ["Within 1.5 eV of the Fermi level the density of states, per eV and atom and averaged over about 0.1 eV, is highest (0.44) at the lower end of that range. Within 1.5 eV of the Fermi level it is lowest (0.081) at +1.00 eV."]}, "run_times": {"this_property": ["Our DFT code, r²SCAN single point with density of states (16 atoms, 6×6×6 k-mesh, 11×11×11 k-mesh for the density of states): 27 s on 16 vCPUs (AMD EPYC)."]}}